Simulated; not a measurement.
{"material": "F-43m GaN(111)A on P6₃/mmc WSe₂(0001)", "family": "junctions of semiconductors and insulators", "design": {"substrate": "WSe2", "film": "GaN F-43m", "fit": 1}, "method": "One abrupt interface between two stoichiometric slabs in vacuum, at 0 K, with the film strained to the substrate. Indices are on the axes of each space group's standard setting. Each crystal was relaxed beforehand in r²SCAN+rVV10 in VASP. The learned potential PET-MAD ranked its faces and endings, and with D3 chose the arrangement, and but for magnetic metals and some other magnets set the film's thinning and inner displacements and each slab's far face, which DFT holds as they are. r²SCAN+rVV10 in our DFT code (PAW, 480 eV, dipole correction) relaxed up to 6 Å on each side of the interface, and the same atoms of each slab alone, for up to three pairs of endings. The values are those of the pair with the highest work of separation less the cost of its two cuts, which is the potential's less what the bare slabs gain in DFT. Band edges are those of the unstrained bulk crystals in HSE06, plus any spin–orbit shift from r²SCAN in VASP, lined up by the atoms' potentials in each slab's middle, and followed to the interface along any field there.", "check_against_measurements": {"summary": "The valence offsets were compared with published measurements on 103 pairs, whatever face was measured, and the conduction offsets on 40, many of them derived from measured gaps. They were 0.91 and 0.93 eV off (root mean square). Half of the valence offsets were within 0.38 eV, but 19 missed by over 1 eV, and the worst by 3.9 eV. Sorted afterwards, those with a face that is said to be made neutral by a partly filled plane, or with a warning of a field, did no better than predicting no change, and those with a gap of over 6 eV were about 1.2 eV off. The work and the dipole are unchecked. About a fifth of the library was added after this comparison: most of its magnets, ordered alloys and semimetals, every crystal of over 24 atoms, and those with Pr, Nd or a noble gas.", "properties": {"valence offset": {"bar": "missed, with a mean error in a change of 0.92 eV, against a bar of 0.35 and 1.76 for predicting no change", "least_change_taken_as_resolved": "0.95 eV"}, "conduction offset": {"bar": "missed, with a mean error in a change of 0.70 eV, against a bar of 0.35 and 1.42 for predicting no change", "least_change_taken_as_resolved": "0.95 eV"}}}, "known_limit": "Our DFT code often warns that a k-mesh, which is shifted off Γ, lacks the crystal's symmetry. For 107 bulk crystals with that warning, the HSE06 gaps were within 0.1 eV of VASP's. Its effect on the slabs is untested.", "warnings": ["Nothing tests how far the two crystals would react in time, or whether this interface could be grown. Other faces, endings or oxygen contents can give very different values."], "caution": "Some of these results are doubtful; see the notes after them.", "substrate": {"formula": "WSe2", "space_group": "P6_3/mmc", "lattice_lengths_A": [3.299, 3.299, 13.083], "face": "(0001)", "cells_in_the_ending": 1, "outer_planes_before_relaxing": "Se, W at 1.7 Å", "on_the_relaxed_bare_face": "each element's outermost atom lies at a depth of 0.0 Å for Se and 1.7 Å for W", "hse06_gap_eV": 1.42, "r2scan_rvv10_gap_without_spin_orbit_coupling_eV": 1.12, "spin_orbit_coupling_included": true, "bare_ionisation_energy_eV": 5.12, "bare_electron_affinity_eV": 3.7}, "film": {"formula": "GaN", "space_group": "F-43m", "lattice_lengths_A": [4.497, 4.497, 4.497], "face": "(111)A", "cells_in_the_ending": 4, "outer_planes_before_relaxing": "Ga₃, N₄ at 0.6 Å, Ga₄ at 2.6 Å", "on_the_relaxed_bare_face": "each element's outermost atom lies at a depth of 0.0 Å for Ga and 0.2 Å for N", "note": "The lattice lengths are the unstrained crystal's, and the bare levels the strained film's.", "hse06_gap_eV": 3.0, "r2scan_rvv10_gap_without_spin_orbit_coupling_eV": 2.14, "spin_orbit_coupling_included": true, "bare_ionisation_energy_eV": 5.72, "bare_electron_affinity_eV": 2.71}, "fit": "4 cells of GaN(111)A on 4 of WSe₂(0001), with [01-1] along [11-20], in 37.7 Å² and 120 atoms; the film is strained by +3.8% and +3.8% in the plane and −1.4% along its normal", "values": {"valence_offset_eV": -0.34, "conduction_offset_eV": 1.24, "work_of_separation_J_per_m2": 0.62, "shortest_distance_across_A": 2.8, "interface_dipole_eV": 0.25, "alignment": "straddling (type I), with the lower conduction edge in WSe₂ and the higher valence edge in WSe₂"}, "standard_errors": {"valence_offset_eV": 0.06, "conduction_offset_eV": 0.06, "interface_dipole_eV": 0.06}, "definitions": {"valence_offset_eV": "The film's valence edge less the substrate's.", "conduction_offset_eV": "The film's conduction edge less the substrate's.", "work_of_separation_J_per_m2": "The energy to part the interface into two relaxed slabs, with the film still strained.", "shortest_distance_across_A": "The shortest distance between an atom of the substrate and one of the film.", "interface_dipole_eV": "How far joining raises the film's levels against the substrate's, from where a common vacuum level puts them.", "standard_errors": "Rough allowances for tied endings, a field in a slab, charge in r²SCAN's bands or a semimetal's gap on the k-mesh. They aren't statistical, and leave out the method's own error."}, "search": ["the learned potential PET-MAD, with D3's dispersion, relaxed 32 placings of 2 pairs of endings, and has a work of separation of 0.73 J/m² for this one", "WSe₂ ends, before relaxing and in one cell of its face, in Se, W at 1.7 Å", "GaN(111)A is made neutral by a partly filled outer plane, and ends, before relaxing and in 4 cells of its face, in Ga₃, N₄ at 0.6 Å, Ga₄ at 2.6 Å"], "other_endings": ["in the same DFT with GaN ending in N, Ga₄ at 1.9 Å, N₄ at 2.6 Å, which ranks 0.07 J/m² behind: valence offset −2.26 eV, conduction offset −0.67 eV, dipole +0.06 eV and work of separation 0.23 J/m², with a bare ionisation energy of 7.44 eV for GaN and N–Se nearest across (its joined cell's furthest atom, of W, moved 2.12 Å; less sure, for a field in a slab, next to no gap in the joined cell, states deep in a bare slab's gap, a rearranged joined cell and a rearranged bare slab)"], "bonding": "shortest distance across 2.80 Å (Ga–Se, the film's atom first); contacts within 1.17 times their covalent radii and 0.7 Å of both atoms' shortest: Ga–Se 8.0 per nm² at 2.80 Å", "structure": {"cell_A": [[6.599, 0.0, 0.0], [-3.299, 5.715, 0.0], [0.0, 0.0, 64.0]], "symbols": "Se W Se Se W Se Se W Se Se W Se Se W Se Se W Se Se W Se Se W Se Se W Se Se W Se Se W Se Se W Se Se W Se Se W Se Se W Se Se W Se Ga N N N N Ga Ga Ga Ga N N N N Ga Ga Ga Ga N N N N Ga Ga Ga Ga N N N N Ga Ga Ga Ga N N N N Ga Ga Ga Ga N N N N Ga Ga Ga Ga N N N N Ga Ga Ga Ga N N N N Ga Ga Ga Ga N N N N Ga Ga Ga", "substrate_atoms": 48, "positions_from_the_learned_potential_A": [[1.66, 0.95, 7.72], [0.0, 1.9, 9.38], [1.65, 0.95, 11.04], [-0.0, 1.9, 14.36], [1.65, 0.95, 16.02], [-0.0, 1.9, 17.69], [1.65, 0.95, 20.9], [-0.0, 1.9, 22.56], [1.65, 0.95, 24.23], [0.03, 1.89, 27.53], [1.68, 0.94, 29.2], [0.03, 1.89, 30.83], [0.01, 3.8, 7.72], [-1.65, 4.76, 9.38], [0.0, 3.8, 11.04], [-1.65, 4.76, 14.36], [-0.0, 3.81, 16.02], [-1.65, 4.76, 17.69], [-0.0, 3.81, 20.9], [-1.65, 4.76, 22.56], [-0.0, 3.81, 24.23], [-1.61, 4.75, 27.53], [0.05, 3.81, 29.2], [-1.61, 4.74, 30.83], [4.96, 0.95, 7.72], [3.3, 1.9, 9.38], [4.95, 0.95, 11.04], [3.3, 1.9, 14.36], [4.95, 0.95, 16.02], [3.3, 1.9, 17.69], [4.95, 0.95, 20.9], [3.3, 1.9, 22.56], [4.95, 0.95, 24.23], [3.34, 1.89, 27.53], [4.98, 0.92, 29.2], [3.34, 1.89, 30.83], [3.31, 3.8, 7.72], [1.65, 4.76, 9.38], [3.3, 3.8, 11.04], [1.65, 4.76, 14.36], [3.3, 3.81, 16.02], [1.65, 4.76, 17.69], [3.3, 3.81, 20.9], [1.65, 4.76, 22.56], [3.3, 3.81, 24.23], [1.69, 4.75, 27.52], [3.32, 3.81, 29.2], [1.69, 4.75, 30.89], [0.04, 1.9, 56.28], [0.03, 1.89, 54.37], [1.68, 4.74, 54.22], [-1.62, 4.74, 54.22], [3.33, 1.89, 54.22], [1.72, 0.91, 53.82], [3.33, 3.79, 53.87], [0.03, 3.84, 53.82], [4.94, 0.91, 53.82], [1.67, 0.94, 51.81], [3.33, 3.79, 51.81], [0.03, 3.79, 51.81], [4.99, 0.94, 51.81], [0.03, 5.7, 51.25], [-1.62, 2.84, 51.26], [1.69, 2.84, 51.26], [-3.27, 5.69, 51.26], [0.03, 5.7, 49.28], [-1.62, 2.84, 49.28], [1.68, 2.84, 49.28], [-3.27, 5.7, 49.28], [1.68, 4.74, 48.68], [0.03, 1.89, 48.68], [3.33, 1.89, 48.68], [-1.62, 4.74, 48.68], [1.68, 4.74, 46.73], [0.03, 1.89, 46.73], [3.33, 1.89, 46.73], [-1.62, 4.74, 46.73], [3.33, 3.79, 46.12], [1.68, 0.93, 46.12], [4.98, 0.93, 46.12], [0.03, 3.79, 46.12], [3.33, 3.79, 44.17], [1.68, 0.93, 44.17], [4.98, 0.93, 44.17], [0.03, 3.79, 44.17], [-1.62, 2.84, 43.56], [0.03, 5.7, 43.56], [-3.27, 5.7, 43.56], [1.68, 2.84, 43.56], [-1.62, 2.84, 41.61], [0.03, 5.7, 41.61], [-3.27, 5.7, 41.61], [1.68, 2.84, 41.61], [0.03, 1.89, 41.0], [1.68, 4.74, 41.0], [-1.62, 4.74, 41.0], [3.33, 1.89, 41.0], [0.03, 1.89, 39.05], [1.68, 4.74, 39.05], [-1.62, 4.74, 39.05], [3.33, 1.89, 39.05], [1.68, 0.93, 38.44], [3.33, 3.79, 38.44], [0.03, 3.79, 38.44], [4.98, 0.93, 38.44], [1.68, 0.93, 36.53], [3.33, 3.79, 36.49], [0.03, 3.79, 36.49], [4.98, 0.93, 36.49], [0.04, 5.69, 35.86], [-1.62, 2.84, 35.94], [1.68, 2.85, 35.86], [-3.28, 5.69, 35.86], [3.27, 0.01, 33.94], [-1.62, 2.84, 33.92], [1.68, 2.78, 33.94], [0.08, 0.01, 33.94], [0.08, 1.86, 33.59], [3.28, 1.86, 33.59], [-1.62, 4.8, 33.59]], "relaxed_positions_A": [[1.66, 0.95, 7.72], [0.0, 1.9, 9.38], [1.65, 0.95, 11.04], [0.0, 1.9, 14.36], [1.65, 0.95, 16.02], [0.0, 1.9, 17.69], [1.65, 0.95, 20.9], [0.0, 1.9, 22.56], [1.65, 0.95, 24.23], [0.03, 1.9, 27.51], [1.68, 0.94, 29.17], [0.03, 1.9, 30.81], [0.01, 3.8, 7.72], [-1.65, 4.76, 9.38], [0.0, 3.8, 11.04], [-1.65, 4.76, 14.36], [0.0, 3.81, 16.02], [-1.65, 4.76, 17.69], [0.0, 3.81, 20.9], [-1.65, 4.76, 22.56], [0.0, 3.81, 24.23], [-1.62, 4.75, 27.51], [0.05, 3.81, 29.17], [-1.62, 4.75, 30.81], [4.96, 0.95, 7.72], [3.3, 1.9, 9.38], [4.95, 0.95, 11.04], [3.3, 1.9, 14.36], [4.95, 0.95, 16.02], [3.3, 1.9, 17.69], [4.95, 0.95, 20.9], [3.3, 1.9, 22.56], [4.95, 0.95, 24.23], [3.33, 1.9, 27.51], [4.98, 0.91, 29.17], [3.33, 1.9, 30.81], [3.31, 3.8, 7.72], [1.65, 4.76, 9.38], [3.3, 3.8, 11.04], [1.65, 4.76, 14.36], [3.3, 3.81, 16.02], [1.65, 4.76, 17.69], [3.3, 3.81, 20.9], [1.65, 4.76, 22.56], [3.3, 3.81, 24.23], [1.68, 4.75, 27.49], [3.3, 3.81, 29.17], [1.68, 4.75, 30.89], [0.04, 1.9, 56.27], [0.03, 1.89, 54.35], [1.69, 4.74, 54.2], [-1.62, 4.74, 54.2], [3.33, 1.89, 54.2], [1.72, 0.91, 53.8], [3.33, 3.79, 53.85], [0.03, 3.84, 53.8], [4.94, 0.91, 53.8], [1.68, 0.94, 51.79], [3.33, 3.79, 51.79], [0.03, 3.79, 51.79], [4.99, 0.94, 51.79], [0.03, 5.7, 51.23], [-1.62, 2.84, 51.24], [1.69, 2.84, 51.24], [-3.27, 5.69, 51.24], [0.03, 5.7, 49.27], [-1.62, 2.84, 49.27], [1.68, 2.84, 49.27], [-3.27, 5.7, 49.27], [1.68, 4.74, 48.66], [0.03, 1.89, 48.66], [3.33, 1.89, 48.66], [-1.62, 4.74, 48.66], [1.68, 4.74, 46.71], [0.03, 1.89, 46.71], [3.33, 1.89, 46.71], [-1.62, 4.74, 46.71], [3.33, 3.79, 46.1], [1.68, 0.94, 46.1], [4.98, 0.94, 46.1], [0.03, 3.79, 46.1], [3.33, 3.79, 44.15], [1.68, 0.94, 44.15], [4.98, 0.94, 44.15], [0.03, 3.79, 44.15], [-1.62, 2.84, 43.54], [0.03, 5.7, 43.54], [-3.27, 5.7, 43.54], [1.68, 2.84, 43.54], [-1.62, 2.84, 41.59], [0.03, 5.7, 41.59], [-3.27, 5.7, 41.59], [1.68, 2.84, 41.59], [0.03, 1.89, 40.98], [1.68, 4.74, 40.98], [-1.62, 4.74, 40.98], [3.33, 1.89, 40.98], [0.03, 1.89, 39.03], [1.68, 4.74, 39.03], [-1.62, 4.74, 39.03], [3.33, 1.89, 39.03], [1.68, 0.94, 38.42], [3.33, 3.79, 38.42], [0.03, 3.79, 38.42], [4.98, 0.94, 38.42], [1.68, 0.94, 36.5], [3.33, 3.79, 36.47], [0.03, 3.79, 36.47], [4.98, 0.94, 36.47], [0.05, 5.69, 35.84], [-1.62, 2.84, 35.93], [1.68, 2.86, 35.84], [-3.29, 5.69, 35.84], [3.29, 0.01, 33.9], [-1.62, 2.84, 33.9], [1.68, 2.79, 33.9], [0.07, 0.01, 33.9], [0.08, 1.86, 33.61], [3.28, 1.86, 33.61], [-1.62, 4.81, 33.61]], "largest_force_eV_per_A": 0.027}, "notes_on_the_results": {"warnings": ["The slab of GaN carries a field, by which its levels are put 0.39 eV lower at the interface than in its middle. The values are less sure for that.", "Alone, the slab of GaN has states deep in its gap, as a face that isn't fully reconstructed does. Its bare levels, the dipole and the work may therefore be far from a real surface's, and so may the line-up where the crystals hardly bond.", "The joined cell has next to no gap in r²SCAN, so the offsets depend on how the states there are filled.", "Alone, the slab of WSe₂ has rearranged, moving an atom of Se by 1.9 Å. Its bare levels are that slab's, and the work is measured against it."]}, "run_times": ["structure search with the learned potential PET-MAD and D3 (120 atoms): 241 s on 16 vCPUs (AMD EPYC).", "r²SCAN+rVV10 potentials and edges of a bulk crystal in our DFT code, 2 runs (2 to 6 atoms): 6 s each on 16 vCPUs (AMD EPYC).", "HSE06 band edges of a bulk crystal in our DFT code, 2 runs (2 to 6 atoms): 4 to 15 s each on 16 vCPUs (AMD EPYC).", "r²SCAN+rVV10 relaxation of a slab in our DFT code, 5 runs (48 to 120 atoms): 54 to 1,568 s each on 16 vCPUs (AMD EPYC, Intel Xeon).", "r²SCAN+rVV10 single point of a slab in our DFT code, 5 runs (48 to 120 atoms): 35 to 504 s each on 16 vCPUs (AMD EPYC, Intel Xeon)."]}